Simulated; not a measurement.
{"title": "Ordered monolayers of R–SH (R = 11-aminoundecyl) on bare Al(111)", "method": "Plane-wave PAW DFT in VASP 6.6.1, at 0 K with no vibrations. rev-vdW-DF2 relaxed the structures, and r²SCAN+rVV10, optB88-vdW and BEEF-vdW are single points on those. The three vdW-DFs use VASP's recommended PAW datasets at 500 eV, and r²SCAN+rVV10 harder ones at 600 eV. The single points have real-space projectors, a dipole correction and on a metal a finer mesh of k-points than the relaxations. Smearing is Gaussian, of 0.15 eV on a metal and otherwise 0.03, and energies are extrapolated to none. At each density, rigid molecules with extended chains were packed from random starts, the learned potential PET-MAD-S with D3 relaxed and varied the best of those, and DFT relaxed the lowest few. The free molecule is the lowest of up to four conformers, with its chain extended.", "known_errors": "This kind of calculation missed our marks against measured monolayers, each of which was compared at its measured density, or else at the one with the lowest energy per molecule. For 33 layers the change of work function was off by 0.5 to 0.6 eV (69 to 87%, by the functional), mostly too negative, which is about as poor as guessing one value. Only 8 of those were measured from a clean face, and there rev-vdW-DF2 was off by 0.4 eV (56%). The tilts of 22 were off by 23° (109%), mostly too large. The thicknesses of 13 were off by 18%, and the densities of 18 by 19%, both mostly too small. The energies are unchecked. A second, harder search of 55 random layers found a packing over 0.1 eV lower for 3 of them, by up to 0.3 eV (16%). It moved their changes of work function, which depend strongly on the packing, by about 0.14 eV (12%) on average, and by up to 1.6 eV. Finer k-points moved 16 layers' energies by at most 0.02 eV (0.3% on average). The layer is a perfect crystal with at most three molecules in its cell, on a flat face. So small a cell can space the heads unevenly, which overstates a layer's crowding. A real layer has disordered chains, domains and pinholes, and may rebuild the face, as thiolates do on Cu, Ag and Au by binding adatoms. The search started from the stated form of the head, with acidic protons free to move, so another form may be lower. No barrier to forming the layer, or to its falling apart, was calculated. The energies leave out the entropy that a gas loses on binding, and any solvent, so they don't by themselves say which density forms. ", "face": {"name": "bare Al(111)", "made": "The slab was cut from the bulk crystal, with 4 atomic layers. The lowest 2 are held at the bulk's places. It keeps the lattice constants of r²SCAN+rVV10, and was relaxed again in each layer's own cell.", "known_error": "This slab is thin: in single points with six more planes, three layers bound 0.05 to 0.14 eV (3 to 4%) more weakly, and their changes of work function were up to 0.1 eV (8%) more negative."}, "molecule": {"formula": "C₁₁H₂₅NS", "smiles": "SCCCCCCCCCCCN", "R": "11-aminoundecyl"}, "equation": "R–SH → RS* + ½ H₂", "notation": "* marks what is on the face, and a negative energy is downhill from the clean face and the gas. A tilt is from the face's normal, and the thickness runs from the clean face's highest atom to each molecule's highest, both other than H, and is averaged over the cell's molecules. The change of work function is that of the vacuum level over the face, against that under the slab.", "layers": [{"molecules_per_nm²": 4.84, "area_per_molecule_Å²": 20.7, "molecules_in_the_cell": 1, "k_points": "10×10", "energy_of_the_equation_per_molecule_eV": {"rev-vdW-DF2": -2.11, "r²SCAN+rVV10": -2.04, "optB88-vdW": -2.55, "BEEF-vdW": -1.65}, "energy_per_area_in_rev-vdW-DF2_eV_per_nm²": -10.2, "change_of_work_function_eV": {"rev-vdW-DF2": -1.31, "r²SCAN+rVV10": -1.43, "optB88-vdW": -1.25, "BEEF-vdW": -1.22}, "work_function_of_the_clean_slab_eV": {"rev-vdW-DF2": 4.32, "r²SCAN+rVV10": 4.21, "optB88-vdW": 4.26, "BEEF-vdW": 4.32}, "tilt_of_each_tail_degrees": [35], "thickness_Å": 14.9, "gauche_bonds_within_the_cell's_tails": 0, "each_molecule's_bonds_to_the_face_Å": ["S–Al 2.45, S–Al 2.45"], "packings_relaxed_with_the_potential": 52, "DFT's_other_packings_above_it_eV_per_molecule": [0.02, 0.06]}, {"molecules_per_nm²": 4.15, "area_per_molecule_Å²": 24.1, "molecules_in_the_cell": 2, "k_points": "4×9", "energy_of_the_equation_per_molecule_eV": {"rev-vdW-DF2": -2.15, "r²SCAN+rVV10": -2.09, "optB88-vdW": -2.56, "BEEF-vdW": -1.78}, "energy_per_area_in_rev-vdW-DF2_eV_per_nm²": -8.9, "change_of_work_function_eV": {"rev-vdW-DF2": -1.45, "r²SCAN+rVV10": -1.56, "optB88-vdW": -1.4, "BEEF-vdW": -1.35}, "work_function_of_the_clean_slab_eV": {"rev-vdW-DF2": 4.23, "r²SCAN+rVV10": 4.15, "optB88-vdW": 4.21, "BEEF-vdW": 4.27}, "tilt_of_each_tail_degrees": [43, 43], "thickness_Å": 13.3, "gauche_bonds_within_the_cell's_tails": 0, "each_molecule's_bonds_to_the_face_Å": ["S–Al 2.46, S–Al 2.47", "S–Al 2.44, S–Al 2.48"], "packings_relaxed_with_the_potential": 80, "DFT's_other_packings_above_it_eV_per_molecule": [0.09, 0.19]}, {"molecules_per_nm²": 3.63, "area_per_molecule_Å²": 27.6, "molecules_in_the_cell": 1, "k_points": "8×8", "energy_of_the_equation_per_molecule_eV": {"rev-vdW-DF2": -2.21, "r²SCAN+rVV10": -2.17, "optB88-vdW": -2.61, "BEEF-vdW": -1.91}, "energy_per_area_in_rev-vdW-DF2_eV_per_nm²": -8.0, "change_of_work_function_eV": {"rev-vdW-DF2": -0.56, "r²SCAN+rVV10": -0.63, "optB88-vdW": -0.5, "BEEF-vdW": -0.48}, "work_function_of_the_clean_slab_eV": {"rev-vdW-DF2": 4.27, "r²SCAN+rVV10": 4.17, "optB88-vdW": 4.23, "BEEF-vdW": 4.28}, "tilt_of_each_tail_degrees": [49], "thickness_Å": 12.1, "gauche_bonds_within_the_cell's_tails": 0, "each_molecule's_bonds_to_the_face_Å": ["S–Al 2.44, S–Al 2.45"], "packings_relaxed_with_the_potential": 60, "DFT's_other_packings_above_it_eV_per_molecule": [0.11, 0.21]}], "between_the_densities": {"molecules_per_nm²_with_the_lowest_energy_per_molecule": {"rev-vdW-DF2": 3.63, "r²SCAN+rVV10": 3.63, "optB88-vdW": 3.63, "BEEF-vdW": 3.63}, "one_density_is_within_0.05_eV_of_the_lowest_in_every_method": true, "energy_of_each_added_molecule_eV": {"from 3.63 to 4.15 per nm²": {"rev-vdW-DF2": -1.7, "r²SCAN+rVV10": -1.5, "optB88-vdW": -2.3, "BEEF-vdW": -0.9}, "from 4.15 to 4.84 per nm²": {"rev-vdW-DF2": -1.9, "r²SCAN+rVV10": -1.7, "optB88-vdW": -2.5, "BEEF-vdW": -0.8}}, "note": "An added molecule's energy is a small difference between two layers, which magnifies their errors several times."}, "structure_of_one_layer": {"molecules_per_nm²": 4.84, "cell_Å": [[-4.23, -2.442, 0.0], [0.0, -4.885, 0.0], [0.0, 0.0, 42.0]], "atoms_Å": ["Al -2.82 -3.26 1.00 held", "Al -1.41 -4.07 3.30 held", "Al -0.03 0.01 5.66", "Al -2.82 -3.02 7.90", "Al -1.41 -0.81 1.00 held", "Al 0.00 -1.63 3.30 held", "Al -2.82 -4.93 5.93", "Al -1.38 -0.58 8.34", "Al 0.00 -3.26 1.00 held", "Al -2.82 -1.63 3.30 held", "Al -1.37 -2.43 5.66", "Al -0.03 -3.04 8.34", "S -2.82 -5.63 10.31", "C -3.00 -4.08 11.30", "C -3.63 -4.35 12.66", "C -3.91 -3.06 13.41", "C -4.54 -3.28 14.79", "C -4.86 -1.98 15.52", "C -5.49 -2.18 16.90", "C -5.81 -0.87 17.61", "C -6.44 -1.07 18.99", "C -6.77 0.24 19.70", "C -7.40 0.06 21.08", "C -7.71 1.39 21.75", "N -8.42 1.19 23.03", "H -3.62 -3.38 10.71", "H -2.00 -3.63 11.39", "H -4.58 -4.91 12.51", "H -2.97 -5.01 13.26", "H -2.98 -2.48 13.52", "H -4.58 -2.42 12.80", "H -5.47 -3.87 14.68", "H -3.86 -3.90 15.41", "H -3.93 -1.38 15.62", "H -5.54 -1.36 14.89", "H -4.81 -2.79 17.52", "H -6.41 -2.78 16.79", "H -6.49 -0.27 16.98", "H -4.89 -0.27 17.71", "H -7.37 -1.67 18.88", "H -5.77 -1.67 19.62", "H -7.44 0.85 19.06", "H -5.84 0.84 19.79", "H -6.73 -0.53 21.72", "H -8.34 -0.51 20.99", "H -8.36 1.99 21.10", "H -6.76 1.97 21.87", "H -7.82 0.68 23.68", "H -8.62 2.09 23.46"]}, "run_times": ["rev-vdW-DF2 relaxation of a molecule in VASP, with the learned potential PET-MAD-S choosing the steps, 3 runs (38 atoms): 354 to 620 s each on 32 vCPUs (AMD EPYC, Intel Xeon).", "single points of a molecule in VASP, in rev-vdW-DF2, optB88-vdW, BEEF-vdW (38 atoms): 423 s on 32 vCPUs (AMD EPYC).", "single points of a molecule in VASP, in r²SCAN+rVV10 (38 atoms): 360 s on 32 vCPUs (AMD EPYC).", "rev-vdW-DF2 relaxation of a molecule in VASP, with the learned potential PET-MAD-S choosing the steps (2 atoms): 160 s on 8 vCPUs (AMD EPYC).", "single points of a molecule in VASP, in rev-vdW-DF2, optB88-vdW, BEEF-vdW (2 atoms): 206 s on 8 vCPUs (AMD EPYC).", "single points of a molecule in VASP, in r²SCAN+rVV10 (2 atoms): 183 s on 8 vCPUs (AMD EPYC).", "search over packings with the learned potential PET-MAD-S and D3, 2 runs (49 to 53 atoms): 166 to 237 s each on 16 vCPUs (AMD EPYC).", "rev-vdW-DF2 relaxation in VASP, with the learned potential PET-MAD-S choosing the steps, 10 runs (12 to 49 atoms): 368 to 1,610 s each on 16 vCPUs (AMD EPYC, Intel Xeon).", "single points in VASP, in rev-vdW-DF2, optB88-vdW, BEEF-vdW, 5 runs (12 to 49 atoms): 534 to 1,721 s each on 16 vCPUs (AMD EPYC, Intel Xeon).", "single points in VASP, in r²SCAN+rVV10, 6 runs (12 to 102 atoms): 706 to 3,510 s each on 32 vCPUs (AMD EPYC, Intel Xeon).", "single points in VASP, in rev-vdW-DF2, with spin (49 atoms): 596 s on 16 vCPUs (AMD EPYC).", "search over packings with the learned potential PET-MAD-S and D3 (102 atoms): 366 s on 32 vCPUs (Intel Xeon).", "rev-vdW-DF2 relaxation in VASP, with the learned potential PET-MAD-S choosing the steps, 6 runs (53 to 102 atoms): 661 to 6,181 s each on 32 vCPUs (AMD EPYC, Intel Xeon).", "single points in VASP, in rev-vdW-DF2, optB88-vdW, BEEF-vdW, 3 runs (53 to 102 atoms): 843 to 1,623 s each on 32 vCPUs (AMD EPYC, Intel Xeon).", "single points in VASP, in rev-vdW-DF2, with spin, 2 runs (53 to 102 atoms): 502 to 1,264 s each on 32 vCPUs (AMD EPYC, Intel Xeon)."]}